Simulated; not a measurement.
{"formula": "RaPtAsO6", "space_group": "P312", "property": "band gap", "method": {"name": "HSE06, without phonons or spin–orbit coupling", "program": "dft", "known_error": "We have no test on such magnets, and in our tests on 44 magnetic insulators of 3d metals HSE06 missed the measured gap by 0.7 eV on average."}, "notes": ["The least direct gap is taken within one spin.", "HSE06's band edges were sought on its k-mesh, at points where the ground state's bands lie at or near their edges, and where its own levels pointed to a narrower gap. So a place that symmetry doesn't fix is usually taken from those bands, and is only rough.", "HSE06 with spin–orbit coupling isn't set up here for magnets.", "Spin–orbit coupling, which is left out, may change this gap.", "Coordinates of k are in the reciprocal axes of the conventional cell.", "The remaining notes are on the crystal's structure and ground state.", "Nearly all the compounds of Ra from which the hull is built are copies of like elements' compounds, so a missing competing phase is likelier than usual.", "Without a U, r²SCAN can turn an insulating oxide or halide with moments into a metal.", "r²SCAN can give a metal moments that are too large, or that the real one lacks, and can choose the wrong order."], "caution": "Some of these results are doubtful; see the notes after them.", "values": {"band_gap_eV": 0.95, "gap_type": "indirect, but nearly direct", "valence_top_at": "M", "conduction_bottom_at": "near k = (0.33, 0, 0)", "least_direct_gap_eV": 0.97, "least_direct_gap_at": "M", "band_gap_with_spin_orbit_eV": null, "sizes_of_the_largest_moments_within_atomic_spheres_μB": {"Pt": 0.33, "O": 0.19}}, "structure": {"cell": {"a": 5.102, "c": 6.007}, "sites": [["Ra", "1a", 0, 0, 0], ["As", "1d", "1/3", "2/3", 0.5], ["Pt", "1f", "2/3", "1/3", 0.5], ["O", "6l", 0.3714, -0.0194, 0.6765]], "relaxed_in": "r²SCAN", "starting_structure": "a guess, made by putting other elements into a known structure and scaling its cell"}, "ground_state": {"method": "r²SCAN", "program": "dft", "energy_above_hull_meV_per_atom": 78, "band_gap_eV": 0.0, "band_gap_with_spin_orbit_eV": 0.0, "magnetic_order": "ferromagnetic", "kind_of_order_is_decided_in_this_method": false}, "notes_on_the_results": {"notes": ["At their nearest, the two edges' k-points lie 0.24 Å⁻¹ apart.", "Both edges belong to the minority spin.", "HSE06 can hold up moments and open a false gap in a compound of a 4d or 5d metal that is really a metal, as many ruthenates and molybdates are.", "The structure was relaxed as a metal's, since r²SCAN leaves it no gap.", "The remaining notes are on the crystal's structure and ground state.", "The magnetic order is undecided, since the lowest states are too close to rank with confidence.", "A distortion to a lower symmetry strains the crystal by up to 1.6% and shifts atoms by up to 0.04 Å, which is averaged out in the structure that is given."]}, "run_times": {"this_property": ["HSE06 single point with band energies, 3 runs (9 atoms, 108 k-points, spin-polarised): from 82 s to 99 s (both of those: bands at 8 k-points) on 16 vCPUs (Intel Xeon), summing to 4.4 min.", "PBEsol+U single point, 6 runs (9 atoms, 3×3×3 k-mesh, spin-polarised): 8 to 22 s each on 4 vCPUs, summing to 88 s.", "PBEsol+U search for the lowest filling of the orbitals (9 atoms, 3×3×3 k-mesh, spin-polarised, light settings): 15 s on 4 vCPUs (Intel Xeon).", "Together these used 77 vCPU-minutes."]}}